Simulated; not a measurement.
{"series": "Si in place of Fe at the dislocations of Fe", "what_changes": "the dislocation", "about": "These values are gathered from the members' own records, and the series may have further members that aren't given here. A pair of members is compared in the methods that have both. The methods disagree on it if two put it in opposite orders, each by more than any stated margin, and it's otherwise too close to tell if one is within that margin. Signs are counted likewise. A percentage is null where the mean size is within the margin. Agreement between methods doesn't show that they're right.", "quantities": [{"quantity": "the binding energy at the best place found, in eV (positive for attraction)", "methods_and_checks": ["Plane-wave PAW DFT, on periodic arrays of dislocations 1 to 4 nm apart. PBEsol relaxed the structures, or RPBE those of Fe, Co and Ni, and the other methods are single points. This kind of calculation narrowly missed its check against measurements. r²SCAN gave 9 of 13 bindings within a factor of 1.5 (median error 18%), while H in Al, N in Fe, O in Ta and Ag in Al were 36 to 70% too weak. Differences between like cases had 13 of 16 signs right, but a median error of 53%, where 50% was allowed. That covers only the hosts Al, Fe, Ni, Cu, Ag, Ta and W."], "members": [{"member": "1/2⟨111⟩ edge dislocation", "note": "Its record lists doubts.", "RPBE": 0.4, "r²SCAN": 0.29}, {"member": "1/2⟨111⟩ screw dislocation", "note": "Its record lists doubts.", "RPBE": 0.1, "r²SCAN": -0.03}], "agreement": {"margin": 0.03, "r²SCAN against RPBE": {"on_each_member's_sign": {"agree": 1, "disagree": 0, "too_close_to_tell": 1}, "on_each_pair's_order": {"agree": 1, "disagree": 0}, "mean_difference": -0.12, "mean_absolute_difference_as_percent_of_the_mean_size": 48.0, "mean_absolute_difference_in_changes_between_members_as_percent_of_their_mean_size": 6.7}}}]}